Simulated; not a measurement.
{"formula": "Hf4AlGe", "space_group": "I422", "property": "orbital make-up of the electronic states", "method": {"name": "r²SCAN, with Löwdin's projections of the states", "program": "our DFT code", "known_error": "In our tests on 61 crystals, our DFT code and VASP agreed within 0.05 eV on a centre and 1 point on a share nine times in ten, but another choice of orbitals often changes a share by 10 to 60% of itself, and typically moves a centre by 0.1 eV, or by 0.3 for an early metal's d and 0.7 for a metal's p."}, "notes": ["Our DFT code projects the states on free atoms' orbitals, made orthogonal by Löwdin's method, and our own script averages over energy, so counts and shares are approximate.", "A shell's centre is the mean energy of the middle 80% of its filled states, over all its element's atoms, and its marks are the means around their 10% and 90% points. Its count includes its share of the bonds, so a formally empty shell has one too.", "Energies are from the Fermi level, and states are counted down to −17 eV. A shell may have gaps between its marks, so its centre is a mean and needn't be a level. Weight in a distant band can pull a mark far out, and the centre too.", "Densities of states are of both spins, and are converged to about 5%, except beside narrow peaks and in dips. Those at the Fermi level are averaged over about 0.1 eV, so beside a steep edge they take in its tail.", "The rest of the states lies in shells that aren't named, such as most elements' outer s, or in no orbital, as between the atoms. Most metals' empty p shells aren't projected on, so their neighbours' counts and shares take in part of that weight.", "These states are calculated without spin–orbit coupling, which would split Hf 5d."], "caution": "The crystal's structure or ground state is in some doubt; see the notes after the results.", "structure": {"cell": {"a": 6.701, "c": 5.251}, "sites": [["Hf", "8j", 0.1532, 0.6532, 0.25], ["Al", "2a", 0, 0, 0], ["Ge", "2b", 0, 0, 0.5]], "relaxed_in": "r²SCAN", "starting_structure": "a guess, made by putting other elements into another crystal's structure, and relaxing or resizing it with learned potentials"}, "values": {"filled_shells": {"Hf 5d": {"electrons_per_atom": 3.0, "centre_eV": -1.36, "lower_mark_eV": -4.3, "upper_mark_eV": -0.3}, "Al 3p": {"electrons_per_atom": 2.4, "centre_eV": -2.47, "lower_mark_eV": -7.2, "upper_mark_eV": -0.4}, "Ge 4s": {"electrons_per_atom": 1.2, "centre_eV": -9.06, "lower_mark_eV": -10.1, "upper_mark_eV": -4.0}, "Ge 4p": {"electrons_per_atom": 3.1, "centre_eV": -3.08, "lower_mark_eV": -5.9, "upper_mark_eV": -1.0}}, "states_at_the_fermi_level_per_eV_per_atom": 0.58, "mean_states_per_eV_per_atom_in_ranges_from_the_fermi_level": {"−1.5 to 0 eV": 1.16, "−0.3 to 0 eV": 0.74, "0 to 0.3 eV": 0.43, "0 to 1.5 eV": 0.43}, "shares_at_the_fermi_level_percent": {"Hf 5d": 79, "Al 3p": 8, "Ge 4p": 3, "the rest": 9}, "states_at_the_fermi_level_per_eV_per_atom_of_its_element": {"Hf 5d": 0.69, "Al 3p": 0.29, "Ge 4s": 0.006, "Ge 4p": 0.12}}, "ground_state": {"method": "r²SCAN", "program": "our DFT code", "energy_above_hull_meV_per_atom": 0, "magnetic_order": "none"}, "notes_on_the_results": {"notes": ["Within 1.5 eV of the Fermi level the density of states, per eV and atom and averaged over about 0.1 eV, is highest (1.64) at −0.70 eV. It stays above half of that from −1.43 to −0.23 eV. Within 1.5 eV of the Fermi level it is lowest (0.29) at +0.60 eV.", "The remaining notes are on the crystal's structure and ground state.", "Learned potentials relaxed some other structures of this formula and put them higher, and DFT didn't calculate them, so one may still be lower."]}, "run_times": {"this_property": ["Our DFT code, r²SCAN single point with density of states (6 atoms, 9×9×9 k-mesh, 16×16×16 k-mesh for the density of states): 28 s on 16 vCPUs (AMD EPYC)."]}}